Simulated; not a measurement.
{"material": "Fm-3m PbSe(100) on F-43m ErAuSn(100)", "family": "junctions of semiconductors and insulators", "design": {"substrate": "ErAuSn", "film": "PbSe", "fit": 1}, "method": "One abrupt interface between two stoichiometric slabs in vacuum, at 0 K, with the film strained to the substrate. Indices are on the axes of each space group's standard setting. Each crystal was relaxed beforehand in r²SCAN+rVV10 in VASP. The learned potential PET-MAD ranked its faces and endings, and with D3 chose the arrangement, and but for magnetic metals and some other magnets set the film's thinning and inner displacements and each slab's far face, which DFT holds as they are. r²SCAN+rVV10 in our DFT code (PAW, 480 eV, dipole correction) relaxed up to 6 Å on each side of the interface, and the same atoms of each slab alone, for up to three pairs of endings. The values are those of the pair with the highest work of separation less the cost of its two cuts, which is the potential's less what the bare slabs gain in DFT. Band edges are those of the unstrained bulk crystals in HSE06, plus any spin–orbit shift, lined up by the atoms' potentials in each slab's middle, and followed to the interface along any field there. The spin–orbit shifts of ErAuSn and PbSe are HSE06's own, on that build. They're how far the whole zone's edges move, against the mean potential, when the coupling is turned on.", "check_against_measurements": {"summary": "The valence offsets were compared with published measurements on 103 pairs, whatever face was measured, and the conduction offsets on 40, many of them derived from measured gaps. They were 0.91 and 0.93 eV off (root mean square). Half of the valence offsets were within 0.38 eV, but 19 missed by over 1 eV, and the worst by 3.9 eV. Sorted afterwards, those with a face that is said to be made neutral by a partly filled plane, or with a warning of a field, did no better than predicting no change, and those with a gap of over 6 eV were about 1.2 eV off. The work and the dipole are unchecked. About a fifth of the library was added after this comparison: most of its magnets, ordered alloys and semimetals, every crystal of over 24 atoms, and those with Pr, Nd or a noble gas.", "properties": {"valence offset": {"bar": "missed, with a mean error in a change of 0.92 eV, against a bar of 0.35 and 1.76 for predicting no change", "least_change_taken_as_resolved": "0.95 eV"}, "conduction offset": {"bar": "missed, with a mean error in a change of 0.70 eV, against a bar of 0.35 and 1.42 for predicting no change", "least_change_taken_as_resolved": "0.95 eV"}}}, "known_limit": "Where our DFT code holds a lanthanide's 4f shell in the core, it uses pslibrary's PAW files with an added f projector. That projector was set by agreement with VASP, so a repeat in VASP isn't wholly independent. Our DFT code often warns that a k-mesh, which is shifted off Γ, lacks the crystal's symmetry. For 107 bulk crystals with that warning, the HSE06 gaps were within 0.1 eV of VASP's. Its effect on the slabs is untested.", "warnings": ["The 4f electrons of Er are held in the core, as for a trivalent atom, by pslibrary's PAW files with an added f projector that was set by agreement with VASP.", "Nothing tests how far the two crystals would react in time, or whether this interface could be grown. Other faces, endings or oxygen contents can give very different values."], "caution": "Some of these results are doubtful; see the notes after them.", "substrate": {"formula": "ErAuSn", "space_group": "F-43m", "lattice_lengths_A": [6.618, 6.618, 6.618], "face": "(100)", "cells_in_the_ending": 2, "outer_planes_before_relaxing": "Au, Er₂Sn₂ at 1.7 Å", "on_the_relaxed_bare_face": "each element's outermost atom lies at a depth of 0.0 Å for Au, 1.0 Å for Sn and 1.2 Å for Er", "hse06_gap_eV": 0.02, "r2scan_rvv10_gap_without_spin_orbit_coupling_eV": 0.1, "spin_orbit_coupling_included": true, "bare_ionisation_energy_eV": 3.86, "bare_electron_affinity_eV": 3.83}, "film": {"formula": "PbSe", "space_group": "Fm-3m", "lattice_lengths_A": [6.145, 6.145, 6.145], "face": "(100)", "cells_in_the_ending": 1, "outer_planes_before_relaxing": "PbSe, PbSe at 3.1 Å", "on_the_relaxed_bare_face": "each element's outermost atom lies at a depth of 0.0 Å for Se and 0.1 Å for Pb", "note": "The lattice lengths are the unstrained crystal's, and the bare levels the strained film's.", "hse06_gap_eV": 0.15, "r2scan_rvv10_gap_without_spin_orbit_coupling_eV": 0.57, "spin_orbit_coupling_included": true, "bare_ionisation_energy_eV": 4.39, "bare_electron_affinity_eV": 4.23}, "fit": "5 cells of PbSe(100) on 4 of ErAuSn(100), with [031] along [01-1], in 87.6 Å² and 164 atoms; the film is strained by −3.7% and −3.7% in the plane and +1.0% along its normal", "values": {"valence_offset_eV": null, "conduction_offset_eV": null, "work_of_separation_J_per_m2": 0.81, "shortest_distance_across_A": 2.66, "interface_dipole_eV": null, "alignment": null}, "standard_errors": {}, "definitions": {"valence_offset_eV": "The film's valence edge less the substrate's.", "conduction_offset_eV": "The film's conduction edge less the substrate's.", "work_of_separation_J_per_m2": "The energy to part the interface into two relaxed slabs, with the film still strained.", "shortest_distance_across_A": "The shortest distance between an atom of the substrate and one of the film.", "interface_dipole_eV": "How far joining raises the film's levels against the substrate's, from where a common vacuum level puts them."}, "search": ["the learned potential PET-MAD, with D3's dispersion, relaxed 32 placings, and has a work of separation of 0.91 J/m² for this one", "ErAuSn(100) is made neutral by a partly filled outer plane, and ends, before relaxing and in 2 cells of its face, in Au, Er₂Sn₂ at 1.7 Å", "PbSe ends, before relaxing and in one cell of its face, in PbSe, PbSe at 3.1 Å", "the potential has no spin, and was given Y in place of Er"], "other_endings": [], "bonding": "shortest distance across 2.66 Å (Se–Au, the film's atom first); contacts within 1.17 times their covalent radii and 0.7 Å of both atoms' shortest: Se–Au 2.3 per nm² at 2.66–2.91 Å, Se–Er 1.1 per nm² at 2.83 Å, Pb–Au 2.3 per nm² at 2.91–3.23 Å, Pb–Sn 2.3 per nm² at 3.27–3.29 Å, Pb–Er 3.4 per nm² at 3.68–3.84 Å", "structure": {"cell_A": [[0.0, 9.359, 0.0], [-9.359, 0.0, 0.0], [0.0, 0.0, 60.48]], "symbols": "Au Er Sn Er Sn Au Au Er Sn Er Sn Au Au Er Sn Er Sn Au Au Er Sn Er Sn Au Au Er Sn Er Sn Au Au Er Sn Er Sn Au Au Er Sn Er Sn Au Au Er Sn Er Sn Au Au Er Sn Er Sn Au Au Er Sn Er Sn Au Au Er Sn Er Sn Au Au Er Sn Er Sn Au Au Er Sn Er Sn Au Au Er Sn Er Sn Au Pb Se Pb Se Pb Se Pb Se Pb Se Pb Se Pb Se Pb Se Pb Se Pb Se Pb Se Pb Se Pb Se Pb Se Pb Se Pb Se Pb Se Pb Se Pb Se Pb Se Pb Se Pb Se Pb Se Pb Se Pb Se Pb Se Pb Se Pb Se Pb Se Pb Se Pb Se Pb Se Pb Se Pb Se Pb Se Pb Se Pb Se Pb Se Pb Se Pb Se", "substrate_atoms": 84, "positions_from_the_learned_potential_A": [[-2.34, 4.68, 6.89], [-0.21, 0.01, 8.2], [-2.34, 2.26, 8.12], [-9.16, 4.68, 8.21], [-7.02, 2.42, 8.11], [-0.0, 7.02, 9.87], [-0.0, 2.34, 9.87], [-2.34, 7.02, 11.55], [-9.35, 4.68, 11.55], [-2.34, 2.34, 11.55], [-0.01, 0.0, 11.55], [-2.34, 4.68, 13.24], [-7.02, 4.68, 13.24], [-9.36, 0.0, 14.89], [-2.34, 2.34, 14.89], [-9.36, 4.68, 14.89], [-7.02, 2.34, 14.89], [-9.36, 7.02, 16.54], [-9.36, 2.34, 16.54], [-7.02, 2.34, 18.2], [-9.36, 4.68, 18.2], [-2.34, 2.34, 18.2], [-9.36, 0.0, 18.2], [-2.34, 4.68, 19.85], [-7.02, 4.68, 19.85], [-9.36, 0.0, 21.51], [-2.34, 2.34, 21.51], [-0.0, 4.68, 21.51], [-7.02, 2.34, 21.51], [-9.36, 7.02, 23.16], [-9.36, 2.34, 23.16], [-7.02, 2.36, 24.85], [-9.36, 4.69, 24.87], [-2.33, 2.34, 24.85], [-0.01, 9.34, 24.85], [-2.32, 4.67, 26.55], [-7.01, 4.7, 26.54], [-0.04, 9.11, 28.22], [-2.4, 2.3, 28.23], [-9.35, 4.95, 28.31], [-6.95, 2.36, 28.16], [-9.34, 2.28, 29.45], [-7.02, 9.36, 6.89], [-4.89, 4.68, 8.2], [-7.02, 6.94, 8.12], [-4.48, 0.0, 8.21], [-2.34, 7.1, 8.11], [-4.68, 2.35, 9.87], [-4.68, 7.02, 9.87], [-7.02, 2.34, 11.55], [-4.67, 0.0, 11.55], [-7.02, 7.02, 11.55], [-4.69, 4.68, 11.55], [-7.02, 0.0, 13.24], [-2.34, 0.0, 13.24], [-4.68, 4.68, 14.89], [-7.02, 7.02, 14.89], [-4.68, 0.0, 14.89], [-2.34, 7.02, 14.89], [-4.68, 2.34, 16.54], [-4.68, 7.02, 16.54], [-2.34, 7.02, 18.2], [-4.68, 0.0, 18.2], [-7.02, 7.02, 18.2], [-4.68, 4.68, 18.2], [-7.02, 0.0, 19.85], [-2.34, 0.0, 19.85], [-4.68, 4.68, 21.51], [-7.02, 7.02, 21.51], [-4.68, 0.0, 21.51], [-2.34, 7.02, 21.51], [-4.68, 2.34, 23.16], [-4.68, 7.02, 23.16], [-2.34, 7.0, 24.85], [-4.68, 0.01, 24.85], [-7.02, 7.02, 24.84], [-4.67, 4.67, 24.86], [-7.04, 0.01, 26.52], [-2.35, 9.34, 26.52], [-4.65, 4.47, 28.23], [-6.99, 7.06, 28.2], [-4.68, 0.16, 28.2], [-2.36, 6.99, 28.28], [-4.68, 7.01, 29.72], [-7.28, 0.79, 53.59], [-0.72, 1.73, 53.58], [-0.74, 1.75, 50.65], [-7.29, 0.81, 50.66], [-7.29, 0.81, 47.45], [-0.74, 1.74, 47.45], [-0.74, 1.74, 44.34], [-7.29, 0.81, 44.34], [-7.29, 0.81, 41.24], [-0.74, 1.74, 41.24], [-0.74, 1.74, 38.14], [-7.29, 0.81, 38.14], [-7.28, 0.81, 34.98], [-0.75, 1.77, 35.11], [-0.91, 1.69, 32.1], [-7.29, 0.75, 32.03], [-3.53, 2.66, 53.59], [-6.34, 3.6, 53.58], [-6.35, 3.62, 50.65], [-3.54, 2.69, 50.66], [-3.54, 2.68, 47.45], [-6.35, 3.62, 47.45], [-6.35, 3.62, 44.34], [-3.54, 2.68, 44.34], [-3.54, 2.68, 41.24], [-6.35, 3.62, 41.24], [-6.35, 3.62, 38.14], [-3.54, 2.68, 38.14], [-3.62, 2.73, 34.92], [-6.38, 3.61, 35.1], [-6.45, 3.32, 31.22], [-3.65, 2.71, 31.96], [-5.41, 6.41, 53.59], [-8.21, 7.34, 53.58], [-8.22, 7.36, 50.65], [-5.42, 6.43, 50.66], [-5.42, 6.42, 47.45], [-8.22, 7.36, 47.45], [-8.22, 7.36, 44.34], [-5.42, 6.42, 44.34], [-5.42, 6.42, 41.24], [-8.22, 7.36, 41.24], [-8.22, 7.36, 38.14], [-5.42, 6.42, 38.14], [-5.42, 6.38, 35.09], [-8.19, 7.35, 35.1], [-8.1, 7.34, 31.27], [-5.51, 6.26, 32.12], [-1.66, 8.28, 53.59], [-4.47, 9.22, 53.58], [-4.48, 9.24, 50.65], [-1.67, 8.3, 50.66], [-1.67, 8.3, 47.45], [-4.48, 9.23, 47.45], [-4.48, 9.23, 44.34], [-1.67, 8.3, 44.34], [-1.67, 8.3, 41.24], [-4.48, 9.23, 41.24], [-4.48, 9.23, 38.14], [-1.67, 8.3, 38.14], [-1.6, 8.27, 34.98], [-4.44, 9.21, 35.01], [-4.46, 9.16, 32.03], [-1.55, 8.31, 32.01], [-9.15, 4.53, 53.59], [-2.6, 5.47, 53.58], [-2.61, 5.49, 50.65], [-9.16, 4.56, 50.66], [-9.16, 4.55, 47.45], [-2.61, 5.49, 47.45], [-2.61, 5.49, 44.34], [-9.16, 4.55, 44.34], [-9.16, 4.55, 41.24], [-2.61, 5.49, 41.24], [-2.61, 5.49, 38.14], [-9.16, 4.55, 38.14], [-9.13, 4.59, 35.09], [-2.58, 5.49, 34.99], [-2.64, 5.55, 31.73], [-9.2, 4.62, 31.16]], "relaxed_positions_A": [[-2.34, 4.68, 6.89], [-0.21, 0.01, 8.2], [-2.34, 2.26, 8.12], [-9.16, 4.68, 8.21], [-7.02, 2.42, 8.11], [-0.0, 7.02, 9.87], [-0.0, 2.34, 9.87], [-2.34, 7.02, 11.55], [-9.35, 4.68, 11.55], [-2.34, 2.34, 11.55], [-0.01, 0.0, 11.55], [-2.34, 4.68, 13.24], [-7.02, 4.68, 13.24], [-9.36, 0.0, 14.89], [-2.34, 2.34, 14.89], [-9.36, 4.68, 14.89], [-7.02, 2.34, 14.89], [-9.36, 7.02, 16.54], [-9.36, 2.34, 16.54], [-7.02, 2.34, 18.2], [-9.36, 4.68, 18.2], [-2.34, 2.34, 18.2], [-9.36, 0.0, 18.2], [-2.34, 4.68, 19.85], [-7.02, 4.68, 19.85], [-9.36, 0.0, 21.51], [-2.34, 2.34, 21.51], [0.0, 4.68, 21.51], [-7.02, 2.34, 21.51], [-9.36, 7.02, 23.16], [-9.36, 2.34, 23.16], [-7.02, 2.36, 24.82], [-9.36, 4.69, 24.85], [-2.33, 2.34, 24.83], [-0.01, 9.35, 24.82], [-2.33, 4.65, 26.5], [-7.01, 4.69, 26.49], [-0.05, 9.14, 28.12], [-2.45, 2.27, 28.22], [-9.36, 4.93, 28.25], [-6.89, 2.33, 28.12], [-9.32, 2.28, 29.32], [-7.02, 9.36, 6.89], [-4.89, 4.68, 8.2], [-7.02, 6.94, 8.12], [-4.48, 0.0, 8.21], [-2.34, 7.1, 8.11], [-4.68, 2.35, 9.87], [-4.68, 7.02, 9.87], [-7.02, 2.34, 11.55], [-4.67, 0.0, 11.55], [-7.02, 7.02, 11.55], [-4.69, 4.68, 11.55], [-7.02, 0.0, 13.24], [-2.34, 0.0, 13.24], [-4.68, 4.68, 14.89], [-7.02, 7.02, 14.89], [-4.68, 0.0, 14.89], [-2.34, 7.02, 14.89], [-4.68, 2.34, 16.54], [-4.68, 7.02, 16.54], [-2.34, 7.02, 18.2], [-4.68, 0.0, 18.2], [-7.02, 7.02, 18.2], [-4.68, 4.68, 18.2], [-7.02, 0.0, 19.85], [-2.34, 0.0, 19.85], [-4.68, 4.68, 21.51], [-7.02, 7.02, 21.51], [-4.68, 0.0, 21.51], [-2.34, 7.02, 21.51], [-4.68, 2.34, 23.16], [-4.68, 7.02, 23.16], [-2.35, 6.99, 24.83], [-4.68, -0.0, 24.81], [-7.02, 7.01, 24.81], [-4.67, 4.68, 24.84], [-7.04, -0.01, 26.44], [-2.35, 9.34, 26.44], [-4.64, 4.48, 28.17], [-7.05, 7.07, 28.15], [-4.67, 0.1, 28.07], [-2.3, 7.0, 28.21], [-4.68, 6.98, 29.56], [-7.26, 0.79, 53.46], [-0.7, 1.73, 53.45], [-0.72, 1.75, 50.52], [-7.27, 0.81, 50.53], [-7.27, 0.81, 47.32], [-0.72, 1.74, 47.32], [-0.72, 1.74, 44.22], [-7.27, 0.81, 44.22], [-7.27, 0.81, 41.11], [-0.72, 1.74, 41.11], [-0.72, 1.74, 38.01], [-7.27, 0.81, 38.01], [-7.28, 0.81, 34.87], [-0.75, 1.77, 35.0], [-0.89, 1.74, 32.02], [-7.31, 0.78, 31.9], [-3.52, 2.66, 53.46], [-6.32, 3.6, 53.45], [-6.33, 3.62, 50.52], [-3.53, 2.68, 50.53], [-3.53, 2.68, 47.32], [-6.33, 3.62, 47.32], [-6.33, 3.62, 44.22], [-3.53, 2.68, 44.22], [-3.53, 2.68, 41.11], [-6.33, 3.62, 41.11], [-6.33, 3.62, 38.01], [-3.53, 2.68, 38.01], [-3.6, 2.72, 34.87], [-6.38, 3.6, 34.94], [-6.45, 3.38, 31.19], [-3.65, 2.73, 31.9], [-5.39, 6.4, 53.46], [-8.19, 7.34, 53.45], [-8.21, 7.36, 50.52], [-5.4, 6.43, 50.53], [-5.4, 6.42, 47.32], [-8.21, 7.36, 47.32], [-8.21, 7.36, 44.22], [-5.4, 6.42, 44.22], [-5.4, 6.42, 41.11], [-8.21, 7.36, 41.11], [-8.21, 7.36, 38.01], [-5.4, 6.42, 38.01], [-5.43, 6.38, 34.97], [-8.19, 7.35, 34.91], [-8.12, 7.34, 31.26], [-5.48, 6.26, 31.99], [-1.64, 8.28, 53.46], [-4.45, 9.21, 53.45], [-4.46, 9.23, 50.52], [-1.65, 8.3, 50.53], [-1.65, 8.29, 47.32], [-4.46, 9.23, 47.32], [-4.46, 9.23, 44.22], [-1.65, 8.29, 44.22], [-1.65, 8.29, 41.11], [-4.46, 9.23, 41.11], [-4.46, 9.23, 38.01], [-1.65, 8.29, 38.01], [-1.6, 8.28, 34.87], [-4.45, 9.21, 34.77], [-4.45, 9.23, 31.86], [-1.58, 8.35, 31.87], [-9.13, 4.53, 53.46], [-2.58, 5.47, 53.45], [-2.59, 5.49, 50.52], [-9.14, 4.56, 50.53], [-9.14, 4.55, 47.32], [-2.59, 5.49, 47.32], [-2.59, 5.49, 44.22], [-9.14, 4.55, 44.22], [-9.14, 4.55, 41.11], [-2.59, 5.49, 41.11], [-2.59, 5.49, 38.01], [-9.14, 4.55, 38.01], [-9.11, 4.59, 35.0], [-2.57, 5.5, 34.88], [-2.65, 5.56, 31.75], [-9.21, 4.61, 31.06]], "largest_force_eV_per_A": 0.061}, "notes_on_the_results": {"warnings": ["ErAuSn's bare levels, and so the dipole, are those of its partly filled plane, and may be far from a real surface's. So may the line-up, where the crystals hardly bond.", "Spin–orbit coupling may close or invert ErAuSn's gap, so its edges may be out by a few tenths of an eV.", "Spin–orbit coupling may close or invert PbSe's gap, so its edges may be out by a few tenths of an eV.", "The comparison with measurements had no search of the whole zone, and took every spin–orbit shift from r²SCAN, so it doesn't test how the edges of ErAuSn and PbSe are found here."], "why_null": "Values of valence_offset_eV, conduction_offset_eV, interface_dipole_eV and alignment that aren't known to be sound are left out."}, "run_times": ["structure search with the learned potential PET-MAD and D3 (164 atoms): 185 s on 16 vCPUs (AMD EPYC).", "r²SCAN+rVV10 potentials and edges of a bulk crystal in our DFT code, 2 runs (2 to 3 atoms): 4 to 11 s each on 16 vCPUs (AMD EPYC).", "HSE06 band edges of a bulk crystal in our DFT code (3 atoms): 78 s on 16 vCPUs (Intel Xeon).", "HSE06 band edges of a bulk crystal in our DFT code (2 atoms): 6 s on 16 vCPUs (AMD EPYC).", "r²SCAN+rVV10 relaxation of a slab in our DFT code, 3 runs (80 to 164 atoms): 86 to 669 s each on 16 vCPUs (AMD EPYC, Intel Xeon).", "r²SCAN+rVV10 single point of a slab in our DFT code, 3 runs (80 to 164 atoms): 19 to 272 s each on 16 vCPUs (AMD EPYC, Intel Xeon).", "HSE06 band edges of ErAuSn, at listed points and over the zone, in our DFT code (3 atoms): 13 s on 16 vCPUs (AMD EPYC).", "HSE06 band edges of ErAuSn over the zone, without and with spin–orbit coupling, each started from r²SCAN, in our DFT code (3 atoms): 47 s on 16 vCPUs (Intel Xeon).", "HSE06 band edges of PbSe, at listed points and over the zone, in our DFT code (2 atoms): 9 s on 16 vCPUs (Intel Xeon).", "HSE06 band edges of PbSe over the zone, without and with spin–orbit coupling, each started from r²SCAN, in our DFT code (2 atoms): 41 s on 16 vCPUs (Intel Xeon)."]}